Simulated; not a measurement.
{"material": "P6₃/mmc NiAs(10-10) on Fm-3m BaS(100)", "family": "metals on semiconductors and insulators", "design": {"substrate": "BaS", "film": "NiAs", "fit": 1}, "method": "One abrupt interface between two stoichiometric slabs in vacuum, at 0 K, with the film strained to the substrate. Indices are on the axes of each space group's standard setting. Each crystal was relaxed beforehand in r²SCAN+rVV10 in VASP. The learned potential PET-MAD ranked its faces and endings, and with D3 chose the arrangement, and but for magnetic metals and some other magnets set the film's thinning and inner displacements and each slab's far face, which DFT holds as they are. r²SCAN+rVV10 in our DFT code (PAW, 480 eV, dipole correction) relaxed up to 6 Å on each side of the interface, and the same atoms of each slab alone, for up to three pairs of endings. The values are those of the pair with the highest work of separation less the cost of its two cuts, which is the potential's less what the bare slabs gain in DFT. Band edges are those of the unstrained bulk crystals in HSE06, plus any spin–orbit shift from r²SCAN in VASP, lined up by the atoms' potentials in each slab's middle, and followed to the interface along any field there.", "check_against_measurements": {"summary": "The barriers were compared with published measurements on 249 pairs, whatever face was measured and with a pair's two barriers related by its measured gap, and were 0.45 eV off for electrons and 0.53 for holes (root mean square), with the largest misses on wide gaps. Their differences between two substrates under one metal beat predicting none, though for electrons only narrowly without the gaps of over 5 eV, but those between two metals on one substrate didn't: they were 0.44 eV off against 0.38, though 70% of those measured at 0.2 eV or more had the right sign. The works were compared with those of 62 pairs, mostly from liquid drops on ceramics or glass and then raised by 28% (the median by which the solid metals' calculated surface energies exceed their liquids' measured surface tensions), and were 0.76 J/m² too high on average, most of all on nitrides, SiC and diamond, and their differences were worse than predicting none (1.04 against 0.54 J/m²). The dipole is unchecked. Where two metals' barriers were calculated to differ by 0.65 eV or more, the measured difference was typically a third of that, so a ranking of metals is the calculation's, and may not hold in real contacts. The 25 electron barriers that were calculated at 0.6 eV or less, with 1.5 eV or more for holes, were 0.5 eV too low on average. About a fifth of the library was added after this comparison: most of its magnets, ordered alloys and semimetals, every crystal of over 24 atoms, and those with Pr, Nd or a noble gas. Eleven electron barriers with those metals, seven of them Cr's, were then 0.77 eV off, or 0.43 without Cr on BN, which was 2.2 eV too low. Three more were stopped unfinished.", "properties": {"electron barrier": {"bar": "missed, with an error in a change of substrate of 0.63 eV, against a bar of 0.40 and 1.31 for predicting no change", "least_change_taken_as_resolved": "0.65 eV"}, "hole barrier": {"bar": "missed, with an error in a change of substrate of 0.80 eV, against a bar of 0.40 and 1.71 for predicting no change", "least_change_taken_as_resolved": "0.8 eV"}}, "failed": {"a barrier's change between two metals on one substrate": "an error of 0.44 eV, against a bar of 0.40 and 0.38 for predicting no change", "work of separation": "an error in a change of 1.04 J/m², against a bar of 0.45 and 0.54 for predicting no change"}}, "known_limit": "Against measurements of liquid metals on crystals with a gap, this method's works of separation did worse than predicting no change. They are those of ideal, clean faces, and can be many times the measured ones, above all on diamond, SiC and nitrides. Our DFT code often warns that a k-mesh, which is shifted off Γ, lacks the crystal's symmetry. For 107 bulk crystals with that warning, the HSE06 gaps were within 0.1 eV of VASP's. Its effect on the slabs is untested.", "warnings": ["Nothing tests how far the two crystals would react in time, or whether this interface could be grown. Other faces, endings or oxygen contents can give very different values."], "substrate": {"formula": "BaS", "space_group": "Fm-3m", "lattice_lengths_A": [6.388, 6.388, 6.388], "face": "(100)", "cells_in_the_ending": 1, "outer_planes_before_relaxing": "BaS, BaS at 3.2 Å", "on_the_relaxed_bare_face": "each element's outermost atom lies at a depth of 0.0 Å for Ba and 0.0 Å for S", "hse06_gap_eV": 3.07, "r2scan_rvv10_gap_without_spin_orbit_coupling_eV": 2.5, "spin_orbit_coupling_included": true, "bare_ionisation_energy_eV": 4.93, "bare_electron_affinity_eV": 1.86}, "film": {"formula": "NiAs", "space_group": "P6_3/mmc", "lattice_lengths_A": [3.593, 3.593, 4.999], "face": "(10-10)", "cells_in_the_ending": 1, "outer_planes_before_relaxing": "As, Ni₂ at 1.0 Å, As at 2.1 Å", "on_the_relaxed_bare_face": "each element's outermost atom lies at a depth of 0.0 Å for As and 1.1 Å for Ni", "note": "The lattice lengths are the unstrained crystal's, and the bare levels the strained film's.", "bare_work_function_eV": 5.08}, "fit": "9 cells of NiAs(10-10) on 8 of BaS(100), with [2-423] along [011], in 163.2 Å² and 240 atoms; the film is strained by +3.3% and −2.3% in the plane and −0.3% along its normal", "values": {"electron_barrier_eV": 1.59, "hole_barrier_eV": 1.48, "work_of_separation_J_per_m2": 0.5, "shortest_distance_across_A": 2.44, "interface_dipole_eV": 1.63}, "standard_errors": {}, "definitions": {"electron_barrier_eV": "The substrate's conduction edge less the Fermi level.", "hole_barrier_eV": "The Fermi level less the substrate's valence edge.", "work_of_separation_J_per_m2": "The energy to part the interface into two relaxed slabs, with the film still strained.", "shortest_distance_across_A": "The shortest distance between an atom of the substrate and one of the film.", "interface_dipole_eV": "How far joining raises the film's levels against the substrate's, from where a common vacuum level puts them."}, "search": ["the learned potential PET-MAD, with D3's dispersion, relaxed 32 placings, and has a work of separation of 0.63 J/m² for this one", "BaS ends, before relaxing and in one cell of its face, in BaS, BaS at 3.2 Å", "NiAs ends, before relaxing and in one cell of its face, in As, Ni₂ at 1.0 Å, As at 2.1 Å"], "other_endings": [], "bonding": "shortest distance across 2.44 Å (As–S, the film's atom first); contacts within 1.17 times their covalent radii and 0.7 Å of both atoms' shortest: As–S 1.2 per nm² at 2.44–2.54 Å, As–Ba 4.3 per nm² at 3.14–3.45 Å, Ni–Ba 2.5 per nm² at 3.83–3.89 Å", "structure": {"cell_A": [[9.034, 0.0, 0.0], [0.0, 18.068, 0.0], [0.0, 0.0, 43.2]], "symbols": "Ba S Ba S Ba S Ba S Ba S Ba S Ba S Ba S Ba S Ba S Ba S Ba S Ba S Ba S Ba S Ba S Ba S Ba S Ba S Ba S Ba S Ba S Ba S Ba S Ba S Ba S Ba S Ba S Ba S Ba S Ba S Ba S Ba S Ba S Ba S Ba S Ba S Ba S Ba S Ba S Ba S Ba S Ba S Ba S Ba S Ba S Ba S Ba S As Ni Ni As As Ni Ni As As Ni Ni As As Ni Ni As As Ni Ni As As Ni Ni As As Ni Ni As As Ni Ni As As Ni Ni As As Ni Ni As As Ni Ni As As Ni Ni As As Ni Ni As As Ni Ni As As Ni Ni As As Ni Ni As As Ni Ni As As Ni Ni As As Ni Ni As As Ni Ni As As Ni Ni As As Ni Ni As As Ni Ni As As Ni Ni As As Ni Ni As As Ni Ni As As Ni Ni As As Ni Ni As As Ni Ni As As Ni Ni As As Ni Ni As As Ni Ni As As Ni Ni As As Ni Ni As As Ni Ni As As Ni Ni As", "substrate_atoms": 96, "positions_from_the_learned_potential_A": [[2.26, 2.26, 6.7], [0.0, 0.0, 6.71], [0.0, 0.0, 9.84], [2.26, 2.26, 9.83], [2.26, 2.26, 13.05], [0.0, 0.0, 13.05], [0.0, 0.0, 16.24], [2.26, 2.26, 16.24], [2.29, 2.25, 19.47], [0.01, 0.04, 19.44], [8.93, 0.02, 22.68], [2.26, 2.24, 22.72], [2.26, 6.78, 6.7], [0.0, 4.52, 6.71], [0.0, 4.52, 9.84], [2.26, 6.78, 9.83], [2.26, 6.78, 13.05], [-0.0, 4.52, 13.05], [-0.0, 4.52, 16.24], [2.26, 6.78, 16.24], [2.3, 6.78, 19.44], [9.03, 4.53, 19.36], [9.02, 4.48, 22.45], [2.28, 6.72, 22.47], [2.26, 11.29, 6.7], [0.0, 9.04, 6.71], [0.0, 9.04, 9.84], [2.26, 11.3, 9.83], [2.26, 11.29, 13.05], [-0.0, 9.03, 13.05], [-0.0, 9.03, 16.24], [2.26, 11.29, 16.24], [2.24, 11.31, 19.46], [9.02, 8.99, 19.46], [0.14, 9.0, 22.69], [2.29, 11.31, 22.52], [2.26, 15.81, 6.7], [0.0, 13.55, 6.71], [0.0, 13.56, 9.84], [2.26, 15.82, 9.83], [2.26, 15.81, 13.05], [-0.0, 13.55, 13.05], [-0.0, 13.55, 16.24], [2.26, 15.81, 16.24], [2.23, 15.8, 19.46], [9.03, 13.55, 19.46], [0.02, 13.56, 22.9], [2.25, 15.85, 22.5], [6.78, 2.26, 6.7], [4.52, 0.0, 6.71], [4.52, 0.0, 9.84], [6.78, 2.26, 9.83], [6.78, 2.26, 13.05], [4.52, -0.0, 13.05], [4.52, -0.0, 16.24], [6.78, 2.26, 16.24], [6.74, 2.24, 19.44], [4.5, 0.01, 19.45], [4.51, 17.99, 22.72], [6.75, 2.33, 22.48], [6.78, 6.78, 6.7], [4.52, 4.52, 6.71], [4.52, 4.52, 9.84], [6.78, 6.78, 9.83], [6.78, 6.78, 13.05], [4.52, 4.52, 13.05], [4.52, 4.52, 16.24], [6.78, 6.78, 16.24], [6.76, 6.77, 19.45], [4.52, 4.53, 19.49], [4.49, 4.5, 22.91], [6.77, 6.78, 22.86], [6.78, 11.29, 6.7], [4.52, 9.04, 6.71], [4.52, 9.04, 9.84], [6.78, 11.3, 9.83], [6.78, 11.29, 13.05], [4.52, 9.03, 13.05], [4.52, 9.03, 16.24], [6.78, 11.29, 16.24], [6.81, 11.31, 19.47], [4.55, 9.02, 19.44], [4.52, 9.15, 22.65], [6.82, 11.25, 22.54], [6.78, 15.81, 6.7], [4.52, 13.55, 6.71], [4.52, 13.56, 9.84], [6.78, 15.82, 9.83], [6.78, 15.81, 13.05], [4.52, 13.55, 13.05], [4.52, 13.55, 16.24], [6.78, 15.81, 16.24], [6.78, 15.8, 19.47], [4.52, 13.55, 19.4], [4.54, 13.55, 22.6], [6.77, 15.79, 22.52], [6.19, 9.5, 36.5], [3.92, 9.56, 35.45], [5.44, 11.46, 35.45], [4.68, 13.52, 34.67], [4.69, 10.51, 33.47], [2.42, 10.5, 32.51], [3.94, 12.52, 32.51], [6.19, 12.52, 31.48], [6.19, 9.51, 30.45], [3.93, 9.51, 29.43], [5.44, 11.49, 29.42], [4.67, 13.5, 28.47], [4.65, 10.4, 27.28], [5.48, 8.42, 26.39], [6.88, 10.58, 26.49], [6.27, 12.59, 25.41], [0.17, 7.49, 36.5], [6.93, 7.55, 35.45], [8.46, 9.45, 35.45], [7.7, 11.51, 34.67], [7.7, 8.5, 33.47], [5.43, 8.5, 32.51], [6.95, 10.51, 32.51], [0.17, 10.51, 31.48], [0.17, 7.5, 30.45], [6.94, 7.5, 29.41], [8.44, 9.5, 29.45], [7.7, 11.52, 28.48], [7.71, 8.56, 27.3], [8.46, 6.5, 26.48], [0.91, 8.55, 26.5], [0.17, 10.56, 25.48], [3.18, 11.51, 36.5], [0.91, 11.56, 35.45], [2.43, 13.47, 35.45], [1.67, 15.53, 34.67], [1.68, 12.52, 33.47], [8.44, 12.51, 32.51], [0.93, 14.53, 32.51], [3.18, 14.52, 31.48], [3.18, 11.51, 30.45], [0.93, 11.52, 29.43], [2.43, 13.52, 29.47], [1.67, 15.51, 28.5], [1.72, 12.55, 27.31], [2.41, 10.48, 26.52], [4.01, 12.5, 26.47], [3.1, 14.47, 25.46], [6.19, 15.52, 36.5], [3.92, 15.58, 35.45], [5.44, 17.48, 35.45], [4.68, 1.48, 34.67], [4.69, 16.53, 33.47], [2.42, 16.53, 32.51], [3.94, 0.48, 32.51], [6.19, 0.47, 31.48], [6.19, 15.53, 30.45], [3.95, 15.54, 29.4], [5.42, 17.55, 29.46], [4.67, 1.47, 28.44], [4.71, 16.62, 27.3], [5.36, 14.52, 26.51], [6.94, 16.57, 26.51], [6.26, 0.49, 25.46], [0.17, 13.52, 36.5], [6.93, 13.57, 35.45], [8.46, 15.47, 35.45], [7.7, 17.54, 34.67], [7.7, 14.52, 33.47], [5.43, 14.52, 32.51], [6.95, 16.54, 32.51], [0.17, 16.53, 31.48], [0.17, 13.52, 30.45], [6.93, 13.53, 29.44], [8.44, 15.52, 29.44], [7.7, 17.53, 28.49], [7.65, 14.5, 27.31], [8.47, 12.49, 26.5], [0.89, 14.56, 26.51], [0.19, 16.49, 25.48], [3.18, 17.53, 36.5], [0.91, 17.59, 35.45], [2.43, 1.42, 35.45], [1.67, 3.48, 34.67], [1.68, 0.47, 33.47], [8.44, 0.47, 32.51], [0.93, 2.48, 32.51], [3.18, 2.48, 31.48], [3.18, 17.54, 30.45], [0.94, 17.53, 29.45], [2.41, 1.48, 29.43], [1.7, 3.5, 28.47], [1.66, 0.44, 27.31], [2.48, 16.47, 26.52], [3.88, 0.55, 26.41], [3.08, 2.45, 25.32], [6.19, 3.48, 36.5], [3.92, 3.53, 35.45], [5.44, 5.44, 35.45], [4.68, 7.5, 34.67], [4.69, 4.49, 33.47], [2.42, 4.48, 32.51], [3.94, 6.5, 32.51], [6.19, 6.49, 31.48], [6.19, 3.48, 30.45], [3.95, 3.48, 29.43], [5.42, 5.49, 29.43], [4.7, 7.51, 28.43], [4.69, 4.49, 27.28], [5.48, 2.43, 26.48], [6.95, 4.52, 26.39], [6.32, 6.53, 25.28], [0.17, 1.47, 36.5], [6.93, 1.53, 35.45], [8.46, 3.43, 35.45], [7.7, 5.49, 34.67], [7.7, 2.48, 33.47], [5.43, 2.47, 32.51], [6.95, 4.49, 32.51], [0.17, 4.49, 31.48], [0.17, 1.48, 30.45], [6.95, 1.48, 29.42], [8.44, 3.48, 29.44], [7.67, 5.47, 28.44], [7.72, 2.51, 27.3], [8.45, 0.42, 26.5], [0.91, 2.49, 26.5], [0.2, 4.5, 25.54], [3.18, 5.49, 36.5], [0.91, 5.54, 35.45], [2.43, 7.44, 35.45], [1.67, 9.51, 34.67], [1.68, 6.49, 33.47], [8.44, 6.49, 32.51], [0.93, 8.51, 32.51], [3.18, 8.5, 31.48], [3.18, 5.49, 30.45], [0.92, 5.49, 29.44], [2.44, 7.48, 29.42], [1.67, 9.49, 28.5], [1.66, 6.47, 27.3], [2.44, 4.44, 26.43], [3.86, 6.54, 26.48], [3.12, 8.5, 25.48]], "relaxed_positions_A": [[2.26, 2.26, 6.7], [0.0, 0.0, 6.71], [0.0, 0.0, 9.84], [2.26, 2.26, 9.83], [2.26, 2.26, 13.05], [0.0, 0.0, 13.05], [0.0, 0.0, 16.24], [2.26, 2.26, 16.24], [2.29, 2.25, 19.43], [0.02, 0.04, 19.46], [8.92, 0.0, 22.65], [2.26, 2.24, 22.85], [2.26, 6.78, 6.7], [0.0, 4.52, 6.71], [0.0, 4.52, 9.84], [2.26, 6.78, 9.83], [2.26, 6.78, 13.05], [0.0, 4.52, 13.05], [0.0, 4.52, 16.24], [2.26, 6.78, 16.24], [2.3, 6.78, 19.42], [9.04, 4.52, 19.37], [9.03, 4.5, 22.42], [2.29, 6.72, 22.49], [2.26, 11.29, 6.7], [0.0, 9.04, 6.71], [0.0, 9.04, 9.84], [2.26, 11.3, 9.83], [2.26, 11.29, 13.05], [0.0, 9.03, 13.05], [0.0, 9.03, 16.24], [2.26, 11.29, 16.24], [2.25, 11.31, 19.43], [9.01, 8.99, 19.46], [0.14, 9.02, 22.64], [2.29, 11.3, 22.52], [2.26, 15.81, 6.7], [0.0, 13.55, 6.71], [0.0, 13.56, 9.84], [2.26, 15.82, 9.83], [2.26, 15.81, 13.05], [0.0, 13.55, 13.05], [0.0, 13.55, 16.24], [2.26, 15.81, 16.24], [2.24, 15.79, 19.44], [9.04, 13.55, 19.48], [0.03, 13.56, 22.86], [2.24, 15.84, 22.52], [6.78, 2.26, 6.7], [4.52, 0.0, 6.71], [4.52, 0.0, 9.84], [6.78, 2.26, 9.83], [6.78, 2.26, 13.05], [4.52, 0.0, 13.05], [4.52, 0.0, 16.24], [6.78, 2.26, 16.24], [6.74, 2.24, 19.43], [4.5, 0.01, 19.46], [4.52, 17.96, 22.67], [6.75, 2.32, 22.5], [6.78, 6.78, 6.7], [4.52, 4.52, 6.71], [4.52, 4.52, 9.84], [6.78, 6.78, 9.83], [6.78, 6.78, 13.05], [4.52, 4.52, 13.05], [4.52, 4.52, 16.24], [6.78, 6.78, 16.24], [6.76, 6.78, 19.4], [4.52, 4.52, 19.53], [4.51, 4.52, 22.87], [6.79, 6.79, 22.91], [6.78, 11.29, 6.7], [4.52, 9.04, 6.71], [4.52, 9.04, 9.84], [6.78, 11.3, 9.83], [6.78, 11.29, 13.05], [4.52, 9.03, 13.05], [4.52, 9.03, 16.24], [6.78, 11.29, 16.24], [6.81, 11.32, 19.44], [4.56, 9.02, 19.45], [4.53, 9.15, 22.61], [6.83, 11.25, 22.54], [6.78, 15.81, 6.7], [4.52, 13.55, 6.71], [4.52, 13.56, 9.84], [6.78, 15.82, 9.83], [6.78, 15.81, 13.05], [4.52, 13.55, 13.05], [4.52, 13.55, 16.24], [6.78, 15.81, 16.24], [6.79, 15.79, 19.44], [4.52, 13.55, 19.42], [4.54, 13.55, 22.58], [6.78, 15.79, 22.53], [6.18, 9.5, 36.51], [3.91, 9.56, 35.46], [5.44, 11.46, 35.46], [4.68, 13.52, 34.68], [4.68, 10.51, 33.48], [2.41, 10.5, 32.52], [3.93, 12.52, 32.52], [6.18, 12.52, 31.5], [6.18, 9.51, 30.46], [3.93, 9.5, 29.46], [5.43, 11.5, 29.44], [4.67, 13.52, 28.46], [4.65, 10.42, 27.3], [5.47, 8.42, 26.42], [6.88, 10.58, 26.51], [6.27, 12.58, 25.41], [0.16, 7.5, 36.51], [6.93, 7.55, 35.46], [8.45, 9.45, 35.46], [7.69, 11.51, 34.68], [7.69, 8.5, 33.48], [5.42, 8.5, 32.52], [6.94, 10.51, 32.52], [0.16, 10.51, 31.5], [0.16, 7.5, 30.46], [6.94, 7.5, 29.43], [8.42, 9.51, 29.47], [7.7, 11.52, 28.5], [7.7, 8.56, 27.3], [8.44, 6.5, 26.52], [0.9, 8.56, 26.5], [0.18, 10.58, 25.5], [3.17, 11.51, 36.51], [0.9, 11.57, 35.46], [2.42, 13.47, 35.46], [1.67, 15.53, 34.68], [1.67, 12.52, 33.48], [8.44, 12.51, 32.52], [0.92, 14.53, 32.52], [3.17, 14.53, 31.5], [3.17, 11.51, 30.46], [0.93, 11.52, 29.45], [2.41, 13.52, 29.48], [1.66, 15.53, 28.5], [1.71, 12.53, 27.3], [2.43, 10.47, 26.55], [4.01, 12.5, 26.47], [3.08, 14.47, 25.45], [6.18, 15.53, 36.51], [3.91, 15.58, 35.46], [5.44, 17.48, 35.46], [4.68, 1.48, 34.68], [4.68, 16.53, 33.48], [2.41, 16.53, 32.52], [3.93, 0.48, 32.52], [6.18, 0.47, 31.5], [6.18, 15.53, 30.46], [3.93, 15.54, 29.44], [5.42, 17.54, 29.46], [4.65, 1.47, 28.44], [4.7, 16.63, 27.3], [5.34, 14.54, 26.48], [6.93, 16.57, 26.54], [6.24, 0.49, 25.46], [0.16, 13.52, 36.51], [6.93, 13.57, 35.46], [8.45, 15.47, 35.46], [7.69, 17.54, 34.68], [7.69, 14.52, 33.48], [5.42, 14.52, 32.52], [6.94, 16.54, 32.52], [0.16, 16.53, 31.5], [0.16, 13.52, 30.46], [6.94, 13.53, 29.48], [8.43, 15.53, 29.45], [7.71, 17.55, 28.5], [7.64, 14.52, 27.31], [8.44, 12.5, 26.5], [0.9, 14.55, 26.52], [0.16, 16.47, 25.5], [3.17, 17.53, 36.51], [0.9, 17.59, 35.46], [2.42, 1.42, 35.46], [1.67, 3.48, 34.68], [1.67, 0.47, 33.48], [8.44, 0.47, 32.52], [0.92, 2.48, 32.52], [3.17, 2.48, 31.5], [3.17, 17.54, 30.46], [0.93, 17.54, 29.47], [2.41, 1.48, 29.44], [1.7, 3.51, 28.48], [1.66, 0.43, 27.3], [2.46, 16.48, 26.52], [3.89, 0.55, 26.39], [3.02, 2.45, 25.26], [6.18, 3.48, 36.51], [3.91, 3.54, 35.46], [5.44, 5.44, 35.46], [4.68, 7.5, 34.68], [4.68, 4.49, 33.48], [2.41, 4.48, 32.52], [3.93, 6.5, 32.52], [6.18, 6.49, 31.5], [6.18, 3.48, 30.46], [3.94, 3.49, 29.45], [5.42, 5.49, 29.45], [4.69, 7.5, 28.45], [4.68, 4.47, 27.29], [5.5, 2.43, 26.51], [6.95, 4.52, 26.43], [6.28, 6.52, 25.28], [0.16, 1.47, 36.51], [6.93, 1.53, 35.46], [8.45, 3.43, 35.46], [7.69, 5.49, 34.68], [7.69, 2.48, 33.48], [5.42, 2.47, 32.52], [6.94, 4.49, 32.52], [0.16, 4.49, 31.5], [0.16, 1.48, 30.46], [6.93, 1.49, 29.44], [8.45, 3.48, 29.47], [7.66, 5.46, 28.47], [7.71, 2.5, 27.3], [8.45, 0.42, 26.49], [0.91, 2.49, 26.53], [0.18, 4.51, 25.56], [3.17, 5.49, 36.51], [0.9, 5.54, 35.46], [2.42, 7.44, 35.46], [1.67, 9.51, 34.68], [1.67, 6.49, 33.48], [8.44, 6.49, 32.52], [0.92, 8.51, 32.52], [3.17, 8.5, 31.5], [3.17, 5.49, 30.46], [0.91, 5.5, 29.46], [2.42, 7.48, 29.45], [1.65, 9.49, 28.51], [1.65, 6.48, 27.3], [2.42, 4.45, 26.43], [3.87, 6.54, 26.49], [3.1, 8.48, 25.48]], "largest_force_eV_per_A": 0.038}, "run_times": ["structure search with the learned potential PET-MAD and D3 (240 atoms): 283 s on 16 vCPUs (AMD EPYC).", "r²SCAN+rVV10 potentials and edges of a bulk crystal in our DFT code (2 atoms): 5 s on 16 vCPUs (AMD EPYC).", "HSE06 band edges of a bulk crystal in our DFT code (2 atoms): 8 s on 16 vCPUs (AMD EPYC).", "r²SCAN+rVV10 relaxation of a slab in our DFT code, 3 runs (96 to 240 atoms): 98 to 1,244 s each on 16 vCPUs (AMD EPYC, Intel Xeon).", "r²SCAN+rVV10 single point of a slab in our DFT code (240 atoms): 651 s on 60 vCPUs (Intel Xeon).", "r²SCAN+rVV10 single point of a slab in our DFT code, 2 runs (96 to 144 atoms): 96 to 261 s each on 16 vCPUs (AMD EPYC)."]}